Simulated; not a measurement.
{"material": "Fddd Ag₂SO₄(011) on Fm-3m ThO₂(110)", "family": "junctions of semiconductors and insulators", "design": {"substrate": "ThO2", "film": "Ag2SO4", "fit": 1}, "method": "One abrupt interface between two stoichiometric slabs in vacuum, at 0 K, with the film strained to the substrate. Each crystal was relaxed beforehand in r²SCAN+rVV10 in VASP. The learned potential PET-MAD ranked its faces and endings, and with D3 chose the arrangement, and but for a ferromagnet set the film's thinning and inner displacements and each slab's far face, which DFT holds as they are. r²SCAN+rVV10 in our DFT code (PAW, 480 eV, dipole correction) relaxed up to 6 Å on each side of the interface, and the same atoms of each slab alone, for up to three pairs of endings. The values are those of the pair with the highest work of separation less what its two cuts cost in the potential. Band edges are those of the unstrained bulk crystals in HSE06, plus any spin–orbit shift from r²SCAN in VASP, lined up by the atoms' potentials in each slab's middle, and followed to the interface along any field there.", "check_against_measurements": {"summary": "The valence offsets were compared with published measurements on 103 pairs, whatever face was measured, and the conduction offsets on 40, many of them derived from measured gaps. They were 0.91 and 0.93 eV off (root mean square). Half of the valence offsets were within 0.38 eV, but 19 missed by over 1 eV, and the worst by 3.9 eV. Sorted afterwards, those with a face that is said to be made neutral by a partly filled plane, or with a warning of a field, did no better than predicting no change, and those with a gap of over 6 eV were about 1.2 eV off. The work and the dipole are unchecked. About a fifth of the library was added after this comparison: most of its magnets, ordered alloys and semimetals, every crystal of over 24 atoms, and those with Pr, Nd or a noble gas.", "properties": {"valence offset": {"bar": "missed, with a mean error in a change of 0.92 eV, against a bar of 0.35 and 1.76 for predicting no change", "least_change_taken_as_resolved": "0.95 eV"}, "conduction offset": {"bar": "missed, with a mean error in a change of 0.70 eV, against a bar of 0.35 and 1.42 for predicting no change", "least_change_taken_as_resolved": "0.95 eV"}}}, "known_limit": "Our DFT code often warns that a k-mesh, which is shifted off Γ, lacks the crystal's symmetry. For 107 bulk crystals with that warning, the HSE06 gaps were within 0.1 eV of VASP's. Its effect on the slabs is untested.", "warnings": ["Nothing tests whether the two crystals would react, or whether this interface could be grown. Other faces, endings or oxygen contents can give very different values."], "substrate": {"formula": "ThO2", "space_group": "Fm-3m", "lattice_lengths_A": [5.59, 5.59, 5.59], "face": "(110)", "cells_in_the_ending": 1, "outer_planes_before_relaxing": "ThO₂, ThO₂ at 2.0 Å", "hse06_gap_eV": 6.03, "spin_orbit_coupling_included": true, "bare_ionisation_energy_eV": 5.79, "bare_electron_affinity_eV": -0.24}, "film": {"formula": "Ag2SO4", "space_group": "Fddd", "lattice_lengths_A": [5.774, 10.155, 12.617], "face": "(011)", "cells_in_the_ending": 1, "outer_planes_before_relaxing": "Ag₂O₂, S₂O₄ at 1.4 Å, Ag₂O₂ at 2.8 Å", "hse06_gap_eV": 3.16, "spin_orbit_coupling_included": true, "bare_ionisation_energy_eV": 6.97, "bare_electron_affinity_eV": 3.81}, "fit": "1 cell of Ag₂SO₄(011) on 2 of ThO₂(110), with [100] along [001], in 44.2 Å² and 130 atoms; the film is strained by −2.4% and −3.2% in the plane and +5.0% along its normal", "values": {"valence_offset_eV": 0.88, "conduction_offset_eV": -1.98, "work_of_separation_J_per_m2": 1.51, "shortest_distance_across_A": 2.2, "interface_dipole_eV": 2.06, "alignment": "straddling (type I), with the lower conduction edge in Ag₂SO₄ and the higher valence edge in Ag₂SO₄"}, "standard_errors": {}, "definitions": {"valence_offset_eV": "The film's valence edge less the substrate's.", "conduction_offset_eV": "The film's conduction edge less the substrate's.", "work_of_separation_J_per_m2": "The energy to part the interface into two relaxed slabs, with the film still strained.", "shortest_distance_across_A": "The shortest distance between an atom of the substrate and one of the film.", "interface_dipole_eV": "How far joining raises the film's levels against the substrate's, from where a common vacuum level puts them."}, "search": ["the learned potential PET-MAD, with D3's dispersion, relaxed 32 placings, and has a work of separation of 1.38 J/m² for this one", "ThO₂ ends, before relaxing and in one cell of its face, in ThO₂, ThO₂ at 2.0 Å", "Ag₂SO₄ ends, before relaxing and in one cell of its face, in Ag₂O₂, S₂O₄ at 1.4 Å, Ag₂O₂ at 2.8 Å"], "other_endings": [], "bonding": "shortest distance across 2.20 Å (Ag–O, the film's atom first); contacts within 1.17 times their covalent radii and 0.7 Å of both atoms' shortest: Ag–O 6.8 per nm² at 2.20–2.47 Å, O–Th 4.5 per nm² at 2.45–2.46 Å", "structure": {"cell_A": [[0.0, 5.59, 0.0], [-7.905, 0.0, 0.0], [0.0, 0.0, 53.76]], "symbols": "Th O O Th O O Th O O Th O O Th O O Th O O Th O O Th O O Th O O Th O O Th O O Th O O Th O O Th O O Th O O Th O O Th O O Th O O Th O O Th O O Ag Ag O O O O S S O O O O Ag Ag Ag Ag O O O O S S O O O O Ag Ag Ag Ag O O O O S S O O O O Ag Ag Ag Ag O O O O S S O O O O Ag Ag Ag Ag O O O O S S O O O O Ag Ag", "substrate_atoms": 60, "positions_from_the_learned_potential_A": [[-1.97, 2.79, 7.35], [-3.95, 4.1, 7.25], [-3.95, 1.47, 7.25], [-3.95, 5.59, 9.02], [-1.97, 1.41, 9.15], [-1.98, 4.17, 9.15], [-1.97, 2.79, 11.14], [-3.95, 4.19, 11.12], [-3.95, 1.4, 11.12], [-3.95, 0.0, 13.09], [-1.98, 1.4, 13.09], [-1.98, 4.19, 13.09], [-1.98, 2.79, 15.07], [-3.95, 4.19, 15.07], [-3.95, 1.4, 15.07], [-3.95, 0.0, 17.05], [-1.98, 1.4, 17.05], [-1.98, 4.19, 17.05], [-1.98, 2.79, 19.02], [-3.95, 4.19, 19.02], [-3.95, 1.4, 19.02], [-3.95, 0.0, 21.0], [-1.98, 1.4, 21.0], [-1.98, 4.19, 20.97], [-1.97, 2.79, 23.03], [-3.92, 4.21, 22.95], [-3.99, 1.39, 22.96], [-3.95, 0.01, 24.86], [-1.98, 1.29, 24.81], [-1.99, 4.2, 24.94], [-5.92, 2.79, 7.35], [-7.9, 4.1, 7.25], [-7.9, 1.47, 7.25], [-7.9, 5.59, 9.02], [-5.93, 1.41, 9.15], [-5.93, 4.17, 9.15], [-5.93, 2.79, 11.14], [-0.0, 4.19, 11.12], [-0.0, 1.4, 11.12], [0.0, 0.0, 13.09], [-5.93, 1.4, 13.09], [-5.93, 4.19, 13.09], [-5.93, 2.79, 15.07], [0.0, 4.19, 15.07], [-7.9, 1.4, 15.07], [-7.9, 0.0, 17.05], [-5.93, 1.4, 17.05], [-5.93, 4.19, 17.05], [-5.93, 2.79, 19.02], [-7.9, 4.19, 19.02], [0.0, 1.4, 19.02], [-7.9, 0.0, 21.0], [-5.93, 1.4, 20.97], [-5.93, 4.19, 21.0], [-5.93, 2.81, 23.03], [-0.03, 4.2, 22.95], [-7.87, 1.39, 22.95], [-7.9, 0.0, 24.85], [-5.94, 1.4, 24.94], [-5.93, 4.31, 24.81], [-2.72, 3.46, 46.2], [-6.66, 2.02, 46.2], [-3.52, 5.42, 46.51], [-7.47, 0.06, 46.51], [-6.05, 3.98, 45.46], [-2.1, 1.5, 45.46], [-3.32, 0.66, 45.31], [-7.28, 4.82, 45.31], [-4.5, 1.55, 45.12], [-0.55, 3.93, 45.13], [-7.12, 0.06, 44.08], [-3.17, 5.42, 44.08], [-0.6, 2.03, 43.64], [-4.56, 3.46, 43.63], [-5.25, 0.62, 42.71], [-1.31, 4.89, 42.71], [-6.63, 2.59, 42.28], [-2.68, 2.9, 42.28], [-1.33, 1.23, 41.18], [-5.33, 4.3, 41.19], [-6.53, 3.44, 41.07], [-2.56, 2.06, 41.06], [-7.75, 4.27, 40.95], [-3.76, 1.19, 40.94], [-2.46, 2.9, 39.85], [-6.4, 2.6, 39.85], [-3.73, 4.89, 39.49], [-7.68, 0.59, 39.49], [-0.55, 3.4, 38.49], [-4.52, 2.11, 38.49], [-1.83, 5.39, 38.13], [-5.8, 0.1, 38.13], [-4.44, 4.02, 37.03], [-0.53, 1.5, 37.03], [-1.73, 0.64, 36.91], [-5.67, 4.85, 36.91], [-2.96, 1.47, 36.8], [-6.87, 3.99, 36.79], [-5.57, 0.11, 35.7], [-1.6, 5.4, 35.69], [-6.84, 2.1, 35.34], [-2.88, 3.39, 35.34], [-3.66, 0.6, 34.33], [-7.62, 4.91, 34.33], [-4.93, 2.59, 33.98], [-1.0, 2.9, 33.98], [-7.55, 1.23, 32.88], [-3.64, 4.3, 32.88], [-4.84, 3.44, 32.76], [-0.87, 2.06, 32.76], [-6.06, 4.27, 32.64], [-2.07, 1.19, 32.64], [-0.78, 2.91, 31.54], [-4.73, 2.59, 31.54], [-2.16, 4.9, 31.11], [-6.07, 0.56, 31.12], [-6.8, 3.38, 30.23], [-2.85, 2.15, 30.21], [-0.31, 5.36, 29.69], [-4.18, 0.11, 29.71], [-3.04, 3.92, 28.53], [-6.82, 1.46, 28.66], [-0.17, 0.68, 28.53], [-4.18, 4.86, 28.49], [-1.34, 1.59, 28.46], [-5.46, 4.13, 28.39], [-4.04, 0.14, 27.28], [-0.11, 5.48, 27.26], [-5.82, 2.64, 26.75], [-1.68, 2.95, 26.73]], "relaxed_positions_A": [[-1.97, 2.79, 7.35], [-3.95, 4.1, 7.25], [-3.95, 1.47, 7.25], [-3.95, 5.59, 9.02], [-1.97, 1.41, 9.15], [-1.98, 4.17, 9.15], [-1.97, 2.79, 11.14], [-3.95, 4.19, 11.12], [-3.95, 1.4, 11.12], [-3.95, 0.0, 13.09], [-1.98, 1.4, 13.09], [-1.98, 4.19, 13.09], [-1.98, 2.79, 15.07], [-3.95, 4.19, 15.07], [-3.95, 1.4, 15.07], [-3.95, 0.0, 17.05], [-1.98, 1.4, 17.05], [-1.98, 4.19, 17.05], [-1.98, 2.79, 19.02], [-3.95, 4.19, 19.02], [-3.95, 1.4, 19.02], [-3.95, -0.0, 20.98], [-1.98, 1.39, 21.01], [-1.98, 4.19, 20.99], [-1.98, 2.78, 23.01], [-3.93, 4.2, 22.97], [-3.98, 1.4, 22.97], [-3.95, 0.0, 24.87], [-1.98, 1.3, 24.86], [-1.98, 4.22, 24.94], [-5.92, 2.79, 7.35], [-7.9, 4.1, 7.25], [-7.9, 1.47, 7.25], [-7.9, 5.59, 9.02], [-5.93, 1.41, 9.15], [-5.93, 4.17, 9.15], [-5.93, 2.79, 11.14], [-0.0, 4.19, 11.12], [-0.0, 1.4, 11.12], [0.0, 0.0, 13.09], [-5.93, 1.4, 13.09], [-5.93, 4.19, 13.09], [-5.93, 2.79, 15.07], [0.0, 4.19, 15.07], [-7.9, 1.4, 15.07], [-7.9, 0.0, 17.05], [-5.93, 1.4, 17.05], [-5.93, 4.19, 17.05], [-5.93, 2.79, 19.02], [-7.9, 4.19, 19.02], [0.0, 1.4, 19.02], [-7.91, 0.0, 20.98], [-5.93, 1.4, 20.99], [-5.93, 4.2, 21.01], [-5.93, 2.81, 23.01], [-0.02, 4.19, 22.97], [-7.88, 1.39, 22.97], [-7.9, -0.0, 24.86], [-5.94, 1.37, 24.94], [-5.93, 4.28, 24.87], [-2.72, 3.46, 46.17], [-6.66, 2.03, 46.17], [-3.52, 5.43, 46.48], [-7.47, 0.06, 46.48], [-6.05, 3.99, 45.43], [-2.1, 1.5, 45.43], [-3.33, 0.67, 45.28], [-7.28, 4.83, 45.28], [-4.5, 1.55, 45.09], [-0.55, 3.94, 45.1], [-7.12, 0.07, 44.05], [-3.17, 5.42, 44.05], [-0.6, 2.03, 43.61], [-4.56, 3.47, 43.6], [-5.26, 0.62, 42.68], [-1.31, 4.89, 42.68], [-6.63, 2.59, 42.25], [-2.68, 2.9, 42.25], [-1.33, 1.23, 41.15], [-5.33, 4.3, 41.16], [-6.53, 3.44, 41.04], [-2.56, 2.06, 41.03], [-7.75, 4.27, 40.92], [-3.76, 1.2, 40.91], [-2.46, 2.9, 39.82], [-6.4, 2.6, 39.82], [-3.74, 4.89, 39.46], [-7.68, 0.6, 39.46], [-0.55, 3.4, 38.46], [-4.52, 2.11, 38.46], [-1.83, 5.39, 38.1], [-5.8, 0.1, 38.1], [-4.44, 4.03, 37.0], [-0.53, 1.51, 37.0], [-1.73, 0.65, 36.88], [-5.67, 4.85, 36.88], [-2.96, 1.48, 36.76], [-6.87, 3.99, 36.76], [-5.57, 0.11, 35.66], [-1.6, 5.4, 35.66], [-6.84, 2.1, 35.31], [-2.88, 3.39, 35.31], [-3.66, 0.61, 34.3], [-7.62, 4.91, 34.3], [-4.94, 2.59, 33.95], [-1.0, 2.9, 33.95], [-7.55, 1.23, 32.85], [-3.64, 4.3, 32.85], [-4.84, 3.44, 32.73], [-0.87, 2.06, 32.73], [-6.07, 4.27, 32.61], [-2.07, 1.2, 32.61], [-0.77, 2.91, 31.51], [-4.72, 2.6, 31.51], [-2.15, 4.91, 31.09], [-6.08, 0.57, 31.09], [-6.82, 3.37, 30.17], [-2.86, 2.16, 30.16], [-0.28, 5.38, 29.73], [-4.18, 0.11, 29.75], [-2.97, 3.98, 28.56], [-6.81, 1.45, 28.65], [-0.15, 0.66, 28.54], [-4.14, 4.87, 28.51], [-1.32, 1.58, 28.46], [-5.4, 4.08, 28.44], [-4.05, 0.17, 27.32], [-0.1, 5.42, 27.3], [-5.85, 2.66, 26.72], [-1.72, 2.92, 26.71]], "largest_force_eV_per_A": 0.133}, "run_times": ["structure search with the learned potential PET-MAD and D3 (130 atoms): 510 s on 16 vCPUs (AMD EPYC).", "r²SCAN+rVV10 potentials and edges of a bulk crystal in our DFT code, 2 runs (3 to 14 atoms): 4 to 7 s each on 16 vCPUs (AMD EPYC).", "HSE06 band edges of a bulk crystal in our DFT code, 2 runs (3 to 14 atoms): 6 to 24 s each on 16 vCPUs (AMD EPYC).", "r²SCAN+rVV10 relaxation of a slab in our DFT code, 3 runs (60 to 130 atoms): 43 to 525 s each on 16 vCPUs (AMD EPYC).", "r²SCAN+rVV10 single point of a slab in our DFT code, 3 runs (60 to 130 atoms): 21 to 260 s each on 16 vCPUs (AMD EPYC, Intel Xeon)."]}